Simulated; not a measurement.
{"formula": "K3OsN3", "space_group": "Cmcm", "property": "Bader charges", "method": {"name": "r²SCAN, with Bader's analysis of the density", "program": "our DFT code", "known_error": "In our tests on over 100 crystals, our DFT code's and VASP's mean charges of an element differed by 0.01 e in the median, and by about 0.3 e at most, in perchlorates, where our DFT code's match a calculation with all the electrons."}, "notes": ["A Bader charge is not an oxidation state: in a salt it's usually smaller, and in an alloy it also counts how the atoms share the space.", "Our own script averages the atoms' charges, and gives any maximum of the density on a bond between two like atoms of a non-metal or metalloid to those atoms.", "The values leave out spin–orbit coupling.", "The remaining notes are on the crystal's structure and ground state.", "The gap in r²SCAN is typically 20 to 30% too narrow, by our tests."], "values": {"mean_charges_e": {"K": 0.82, "Os": 1.26, "N": -1.23}, "mean_basin_volumes_Å3": {"K": 21.3, "Os": 23.9, "N": 21.3}}, "structure": {"cell": {"a": 9.229, "b": 11.442, "c": 5.748}, "sites": [["K", "4c", 0, 0.1068, 0.25], ["K", "8g", 0.1983, 0.3864, 0.25], ["Os", "4c", 0, 0.7071, 0.25], ["N", "4c", 0, 0.8611, 0.25], ["N", "8g", 0.1669, 0.6333, 0.25]], "relaxed_in": "r²SCAN", "starting_structure": "a guess, made by putting other elements into another crystal's structure, and relaxing or resizing it with learned potentials"}, "ground_state": {"method": "r²SCAN", "program": "our DFT code", "energy_above_hull_meV_per_atom": 0, "magnetic_order": "none"}, "run_times": {"this_property": ["Our DFT code, r²SCAN single point with Bader charges (14 atoms, 128 k-points): 23 s on 4 vCPUs (Intel Xeon)."]}}